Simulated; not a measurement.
{"film": "amorphous In–Ga–Zn oxide (In:Ga:Zn = 4:2:3)", "defect": "an added O₂ molecule", "series": "O₂ molecules in amorphous In–Ga–Zn oxide (In:Ga:Zn = 4:2:3), from site to site", "method": "Plane-wave PAW DFT in our DFT code, at the one k-point (¼, ¼, ¼) and at the film's own fixed lattice. r²SCAN found the structures, with the middle of a smooth cutoff at 330 eV in the searches and then at 540 eV. HSE06, DD-PBE0 and HISS are single points at those structures, at 510 eV. DD-PBE0 has 1/ε∞ = 0.267 of exact exchange, by the film's calculated ε∞, and HISS is a double range-separated hybrid. An even number of electrons was relaxed without spin, and then tested for a lower magnetic state in r²SCAN, but not in the hybrids. \"HSE06, relaxed\" is no single point, but has each structure converged again in HSE06. At each charge DFT relaxed starting structures about the site. Where a first round of those gave a form of the wanted sort, with an even number of electrons, a learned potential proposed more. The lowest form of that sort was taken, which needn't be the lowest in the cell. Where hops were searched, it then settled, step by step, into any lower minimum that it reaches with its charge kept, either over less than 0.2 eV or, if that minimum is no hop away, by a way no higher than its lowest hop. The film wasn't annealed about it. The two added O stay bonded: as a molecule at 0, a superoxide at −1 and a peroxide at −2. Unlike other even forms, the molecule was relaxed with spin, as a triplet, and has to keep at least 1.4 of its spin of 2 on its own atoms. Two separate added O may lie lower, and so may the charge −4, as two oxide ions. The first starts lay within about 3.5 Å of the chosen O, and were followed wherever they relaxed to. No dispersion correction was added, which would lower a molecule's energy in the film. Its turning and rattling are treated as harmonic vibrations, which is crude in a wide void. A hop moves the defect by over 1.5 Å, or changes which anions are bonded to each other. It keeps its charge all the way, and in r²SCAN has a barrier back of at least 0.15 eV. Ways on which the charge leaves for a band weren't aimed at, and don't count. A hop may only cross the void that it's in, and leaving that can take several times as much, so the lowest doesn't show how mobile it is. It starts beside its cell's widest void, so the barriers to leaving that are probably higher than those between narrower places. Only the triplet's moves to other voids were aimed at, and at most sites only to those in which the molecule has at least 1.6 of its spin. That shuts out narrow voids, and any where it shares its spin with the film's O. A way counts if it keeps 1.4 at every minimum, though it may have less at a saddle. Splitting, or bonding to the film's O as a singlet, may be easier. A hop's barrier is r²SCAN's highest saddle over the start, with no zero-point energy or correction for images. Where it has several, those within 0.1 eV of that one were tested too, and some lower ones, as where its prefactor is large. Its rate adds the waiting time over any of them that lengthens the wait by a quarter or more in some method. An untested one may still be the slowest. A rate is along that one way, and counts no time in any minimum but the start. A hop's end may fall further. A single hop may be undone, so these aren't the activation energies of diffusion. Climbing-image nudged elastic bands (NEBs) ran towards the likeliest neighbouring minima. A saddle was sought at each hump, and any that converged was relaxed down both sides, until saddles, or NEBs with no hump, joined the two ends, or a few rounds had run. The lowest hops found are given, with each sort of end in turn. Rates are from harmonic transition-state theory with quantum modes and no thermal expansion, times Skodje and Truhlar's tunnelling factor for a parabolic barrier. A prefactor is one saddle's rate divided by exp(−barrier/kT), so it includes the zero-point energy, which the barrier leaves out. Every method's rate has r²SCAN's prefactor, in which any other mode within 15 cm⁻¹ of zero counts as 15. The modes are the whole cell's, at the lower cutoff. Structures and charges are r²SCAN's. A way that was still unjoined after a few rounds of NEBs was dropped, unless those put it under every joined hop, in which case more were run. In, Ga and Zn count as bonded to O, F or N within 2.65, 2.35 and 2.5 Å, and to Cl within 0.35 more. Two anions are bonded within 2.1 Å, or 2.3 with Cl. A metal's count of O leaves out an added O₂. Its bond to O is broken or made if it passes that length by 0.15 Å on both sides.", "film's_making": "The film is modelled by 6 cubic, periodic and stoichiometric cells of 168 atoms, with no surface and no hydrogen of their own. A learned potential cooled each from a melt, at 10 K/ps from 1,900 to 700 K, at no pressure. 2 more of this film's cells were dropped for beginning to crystallise. r²SCAN relaxed the cells to zero pressure, though a cube keeps a shear stress of about 1 GPa, and aged them: it put a vacancy (neutral, and +2) or a proton at each O, or a hydride beside each metal atom, relaxed, undid that and relaxed again, and kept any form that was over 0.04 eV lower with no O–O or metal–metal bond. A wider search can still find lower ones. A sputtered or ALD film isn't made so, and its structure may differ.", "known_errors": "At 14 sites of seven such defects in two compositions, r²SCAN's search was repeated with about twice the starts and paths. Two, of F and Cl in an O's place, found lower starts and hadn't ended. Of the others' 14 lowest barriers, eight stayed within 0.05 eV, and six fell, by 3 to 23%, so a lower hop is often missed. Converged again in cells four times as large, in r²SCAN at the lower cutoff, 13 barriers moved by 0.06 eV (root mean square; 4% of their mean), and one of them by about 20%. Another, which moves 26 atoms, didn't converge there. At the same structures, 94 r²SCAN barriers, none of them O₂'s, differed in VASP by 0.05 eV (root mean square; 4% of their mean), and the oxide ion's by 9%. Against the RPA at the same structures, 131 barriers of F, Cl, N₂ and the oxide ion differed by 8% in r²SCAN, 4% in HSE06, 5% in DD-PBE0 and 14% in HISS (root mean squares, over their mean of 1.3 eV). These defects' prefactors weren't tested, and nor was the harmonic approximation.", "lab_check": "We know of no measured barrier or rate that is surely this defect's, so these values are unchecked.", "cell": {"atoms": "In32 Ga16 Zn24 O96", "side_Å": 13.03, "film's_density_g/cm³": 6.04}, "site": "cell 6, site 145, an O that was chosen beside its cell's widest void", "charges": [{"charge": "0", "start": {"it_is": "a triplet O₂ molecule", "bonds": ["O–O at 1.213 Å"], "its_anions": [{"atom": "O", "its_metals_(and_how_many_O_each_has)": "none", "Bader_charge_e": -0.09, "spin": 0.89}, {"atom": "O", "its_metals_(and_how_many_O_each_has)": "In at 2.59 Å (5 O)", "Bader_charge_e": -0.07, "spin": 0.89}]}, "other_charges'_lowest_forms,_with_electrons_at_the_conduction_edge": {"−1": {"away_Å": 6.0, "over_this_start,_with_that_move_but_no_barrier_eV": {"r²SCAN": -0.58, "HSE06": -0.84, "DD-PBE0": -1.23, "HISS": -1.34, "HSE06, relaxed": -0.89}}, "−2": {"away_Å": 0.3, "over_this_start,_with_that_move_but_no_barrier_eV": {"r²SCAN": -0.9, "HSE06": -1.19, "DD-PBE0": -1.91, "HISS": -1.81, "HSE06, relaxed": -1.3}}}, "search": "12 relaxations at neighbouring places, 11 NEBs and 10 saddles, some of which may be the same", "hops": [{"hop": "O₂ moves to another place", "its_move_Å": 1.91, "saddles_on_the_way": 3, "film's_change": {"furthest_move": "O by 2.41 Å", "move_over_0.5_Å": "3 O, 1 Ga and 1 Zn", "bonds_broken": "1 In–O and 1 Zn–O", "bonds_made": "3 In–O and 2 Zn–O"}, "saddle": {"its_unstable_mode_moves_most": "O", "bonds": ["O–O at 1.270 Å"], "its_anions": [{"atom": "O", "its_metals_(and_how_many_O_each_has)": "In at 2.34 Å (4 O), Zn at 2.44 Å (4 O)", "Bader_charge_e": -0.29, "spin": 0.64}, {"atom": "O", "its_metals_(and_how_many_O_each_has)": "Zn at 2.14 Å (4 O)", "Bader_charge_e": -0.18, "spin": 0.69}], "moving_O's_metals": "Ga at 1.80 Å (4 O), Ga at 1.81 Å (4 O), In at 2.46 Å (6 O)", "atoms_within_3.5_Å_of_the_moving_O_xyz": "O 0.00 0.00 0.00; Ga -1.21 0.40 1.27; Ga 1.34 -0.08 -1.22; In 1.13 -1.76 1.30; O -0.67 -1.05 2.30; O 1.70 -1.91 -0.79; O 2.51 1.02 -0.42; O -1.12 2.27 1.07; O -1.25 -2.17 -1.16; In -1.72 -0.38 -2.15; O 0.38 -0.14 -2.76; Ga -1.31 2.69 -0.80; O -2.95 -0.23 1.03; O -2.48 1.49 -1.48", "imaginary_wavenumber_cm⁻¹": 164}, "end": {"it_is": "a triplet O₂ molecule", "bonds": ["O–O at 1.250 Å"], "its_anions": [{"atom": "O", "its_metals_(and_how_many_O_each_has)": "In at 2.40 Å (4 O), Zn at 2.42 Å (4 O)", "Bader_charge_e": -0.26, "spin": 0.68}, {"atom": "O", "its_metals_(and_how_many_O_each_has)": "Zn at 2.26 Å (4 O)", "Bader_charge_e": -0.11, "spin": 0.8}]}, "end_over_the_start_eV": {"r²SCAN": 2.6, "HSE06": 3.02, "DD-PBE0": 3.08, "HISS": 3.49}, "barrier_eV": {"r²SCAN": 2.82, "HSE06": 3.19, "DD-PBE0": 3.24, "HISS": 3.54}, "barrier's_range_across_methods": {"eV": 0.72, "percent_of_their_mean": 23}, "zero-point_change_eV": -0.05, "rates": {"100 °C": {"prefactor_THz": 93.0, "log10_of_the_rate_per_second": {"r²SCAN": -24.1, "HSE06": -29.2, "DD-PBE0": -29.8, "HISS": -33.8}, "range_in_decades": 9.7}, "250 °C": {"prefactor_THz": 75.0, "log10_of_the_rate_per_second": {"r²SCAN": -13.3, "HSE06": -16.9, "DD-PBE0": -17.3, "HISS": -20.2}, "range_in_decades": 6.9}, "400 °C": {"prefactor_THz": 68.0, "log10_of_the_rate_per_second": {"r²SCAN": -7.3, "HSE06": -10.1, "DD-PBE0": -10.4, "HISS": -12.7}, "range_in_decades": 5.4}}, "notes": ["At the saddle, in relaxed HSE06, its charge or spin has spread or gone to other atoms, so there is no value.", "At the end, in relaxed HSE06, its charge or spin has spread or gone to other atoms, so there is no value.", "At the end, relaxing in HSE06 led to another structure, with a move of 0.8 Å, so that has no value."]}], "notes": ["In r²SCAN, HSE06, DD-PBE0, HISS and relaxed HSE06, another charge's lowest form lies under the top of every hop that was found, so it may sooner change its charge in a film that has free electrons. Doing so in place may take more."]}], "note_on_the_runs": "A run of rough relaxations has up to four, with the time of all and the steps of the longest.", "run_times": ["rough r²SCAN relaxations of a search, in our DFT code, 3 runs (170 atoms): 855 to 1,447 s each on 8 vCPUs (AMD EPYC).", "rough r²SCAN bands, with their saddles and descents, in our DFT code, 11 runs (170 atoms): 343 to 9,677 s each on 8 vCPUs (AMD EPYC, AMD EPYC 9755, Intel Xeon).", "r²SCAN saddle search and single point, in our DFT code (170 atoms): 426 s on 16 vCPUs (AMD EPYC).", "single points in HSE06, DD-PBE0, HISS, with the search for lower states, in our DFT code, 2 runs (170 atoms): 243 to 269 s each on one H100.", "HSE06 saddle search and single point, in our DFT code (170 atoms): 175 s on one H100.", "r²SCAN relaxation and single point, in our DFT code (170 atoms): 396 s on 16 vCPUs (AMD EPYC).", "HSE06 relaxation and single point, in our DFT code (170 atoms): 123 s on one H100.", "the whole cell's rough r²SCAN force constants, by finite differences, in our DFT code, 2 runs (170 atoms): 352 to 384 s each on one H100."]}